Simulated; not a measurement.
{"formula": "Ni4Al11", "space_group": "P-1", "property": "Bader charges", "method": {"name": "r²SCAN, with Bader's analysis of the density", "program": "our DFT code", "known_error": "In our tests on over 100 crystals, our DFT code's and VASP's mean charges of an element differed by 0.01 e in the median, and by about 0.3 e at most, in perchlorates, where our DFT code's match a calculation with all the electrons."}, "notes": ["Sites are numbered by element in the order of the structure's list, and are given only where an element's atoms differ by 0.05 e or more.", "A Bader charge is not an oxidation state: in a salt it's usually smaller, and in an alloy it also counts how the atoms share the space.", "Our own script averages the atoms' charges, and gives any maximum of the density on a bond between two like atoms of a non-metal or metalloid to those atoms.", "Electrons between the atoms, as in an electride, count as an atom's unless the density has a maximum there."], "structure": {"cell": {"a": 4.799, "b": 4.903, "c": 9.277, "alpha": 84.73, "beta": 75.23, "gamma": 78.88}, "sites": [["Ni", "2i", 0.1923, 0.599, 0.366], ["Ni", "2i", 0.3841, 0.6906, 0.8539], ["Al", "1a", 0, 0, 0], ["Al", "2i", 0.1164, 0.4475, 0.1223], ["Al", "2i", 0.1279, 0.0405, 0.7158], ["Al", "2i", 0.2796, 0.0907, 0.4132], ["Al", "2i", 0.2925, 0.5327, 0.6178], ["Al", "2i", 0.4735, 0.8276, 0.1323]], "relaxed_in": "r²SCAN", "starting_structure": "a guess, made by putting other elements into another crystal's structure, and relaxing or resizing it with learned potentials"}, "values": {"mean_charges_e": {"Ni": -3.17, "Al": 1.15}, "charges_of_unlike_sites_e": {"Ni1": -3.07, "Ni2": -3.27, "Al1": 0.73, "Al2": 1.33, "Al3": 0.84, "Al4": 1.1, "Al5": 1.48, "Al6": 1.21}, "mean_basin_volumes_Å3": {"Ni": 24.4, "Al": 9.9}}, "ground_state": {"method": "r²SCAN", "program": "our DFT code", "energy_above_hull_meV_per_atom": 83, "magnetic_order": "none"}, "run_times": {"this_property": ["Our DFT code, r²SCAN single point with Bader charges (15 atoms, 480 k-points): 42 s on 16 vCPUs (AMD EPYC)."]}}